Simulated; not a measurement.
{"material": "F-43m BP(111)B on Pbam Ca₂SnO₄(010)", "family": "junctions of semiconductors and insulators", "design": {"substrate": "Ca2SnO4", "film": "BP", "fit": 1}, "method": "One abrupt interface between two stoichiometric slabs in vacuum, at 0 K, with the film strained to the substrate. Indices are on the axes of each space group's standard setting. Each crystal was relaxed beforehand in r²SCAN+rVV10 in VASP. The learned potential PET-MAD ranked its faces and endings, and with D3 chose the arrangement, and but for magnetic metals and some other magnets set the film's thinning and inner displacements and each slab's far face, which DFT holds as they are. r²SCAN+rVV10 in our DFT code (PAW, 480 eV, dipole correction) relaxed up to 6 Å on each side of the interface, and the same atoms of each slab alone, for up to three pairs of endings. The values are those of the pair with the highest work of separation less the cost of its two cuts, which is the potential's less what the bare slabs gain in DFT. Band edges are those of the unstrained bulk crystals in HSE06, plus any spin–orbit shift from r²SCAN in VASP, lined up by the atoms' potentials in each slab's middle, and followed to the interface along any field there.", "check_against_measurements": {"summary": "The valence offsets were compared with published measurements on 103 pairs, whatever face was measured, and the conduction offsets on 40, many of them derived from measured gaps. They were 0.91 and 0.93 eV off (root mean square). Half of the valence offsets were within 0.38 eV, but 19 missed by over 1 eV, and the worst by 3.9 eV. Sorted afterwards, those with a face that is said to be made neutral by a partly filled plane, or with a warning of a field, did no better than predicting no change, and those with a gap of over 6 eV were about 1.2 eV off. The work and the dipole are unchecked. About a fifth of the library was added after this comparison: most of its magnets, ordered alloys and semimetals, every crystal of over 24 atoms, and those with Pr, Nd or a noble gas.", "properties": {"valence offset": {"bar": "missed, with a mean error in a change of 0.92 eV, against a bar of 0.35 and 1.76 for predicting no change", "least_change_taken_as_resolved": "0.95 eV"}, "conduction offset": {"bar": "missed, with a mean error in a change of 0.70 eV, against a bar of 0.35 and 1.42 for predicting no change", "least_change_taken_as_resolved": "0.95 eV"}}}, "known_limit": "Our DFT code often warns that a k-mesh, which is shifted off Γ, lacks the crystal's symmetry. For 107 bulk crystals with that warning, the HSE06 gaps were within 0.1 eV of VASP's. Its effect on the slabs is untested.", "warnings": ["Nothing tests how far the two crystals would react in time, or whether this interface could be grown. Other faces, endings or oxygen contents can give very different values."], "caution": "Some of these results are doubtful; see the notes after them.", "substrate": {"formula": "Ca2SnO4", "space_group": "Pbam", "lattice_lengths_A": [5.748, 9.68, 3.268], "face": "(010)", "cells_in_the_ending": 1, "outer_planes_before_relaxing": "O, Sn at 0.5 Å, O at 1.0 Å, CaO at 2.3 Å", "on_the_relaxed_bare_face": "each element's outermost atom lies at a depth of 0.0 Å for O, 0.6 Å for Sn and 2.2 Å for Ca", "hse06_gap_eV": 4.47, "r2scan_rvv10_gap_without_spin_orbit_coupling_eV": 3.46, "spin_orbit_coupling_included": true, "bare_ionisation_energy_eV": 7.91, "bare_electron_affinity_eV": 3.43}, "film": {"formula": "BP", "space_group": "F-43m", "lattice_lengths_A": [4.527, 4.527, 4.527], "face": "(111)B", "cells_in_the_ending": 4, "outer_planes_before_relaxing": "B, P₄ at 2.0 Å, B₄ at 2.6 Å", "on_the_relaxed_bare_face": "each element's outermost atom lies at a depth of 0.0 Å for B and 0.6 Å for P", "note": "The lattice lengths are the unstrained crystal's, and the bare levels the strained film's.", "hse06_gap_eV": 1.95, "r2scan_rvv10_gap_without_spin_orbit_coupling_eV": 1.38, "spin_orbit_coupling_included": false, "bare_ionisation_energy_eV": 5.96, "bare_electron_affinity_eV": 4.01}, "fit": "4 cells of BP(111)B on 2 of Ca₂SnO₄(010), with [1-10] along [001], in 37.6 Å² and 128 atoms; the film is strained by +3.7% and +2.1% in the plane and −0.6% along its normal", "values": {"valence_offset_eV": 3.24, "conduction_offset_eV": 0.72, "work_of_separation_J_per_m2": 2.86, "shortest_distance_across_A": 1.37, "interface_dipole_eV": 1.29, "alignment": "staggered (type II), with the lower conduction edge in Ca₂SnO₄ and the higher valence edge in BP"}, "standard_errors": {}, "definitions": {"valence_offset_eV": "The film's valence edge less the substrate's.", "conduction_offset_eV": "The film's conduction edge less the substrate's.", "work_of_separation_J_per_m2": "The energy to part the interface into two relaxed slabs, with the film still strained.", "shortest_distance_across_A": "The shortest distance between an atom of the substrate and one of the film.", "interface_dipole_eV": "How far joining raises the film's levels against the substrate's, from where a common vacuum level puts them."}, "search": ["the learned potential PET-MAD, with D3's dispersion, relaxed 96 placings of 6 pairs of endings, and has a work of separation of 2.87 J/m² for this one", "Ca₂SnO₄ ends, before relaxing and in one cell of its face, in O, Sn at 0.5 Å, O at 1.0 Å, CaO at 2.3 Å", "BP(111)B is made neutral by a partly filled outer plane, and ends, before relaxing and in 4 cells of its face, in B, P₄ at 2.0 Å, B₄ at 2.6 Å"], "other_endings": ["in the same DFT with Ca₂SnO₄ ending in CaO, O at 1.4 Å, Sn at 1.9 Å, O at 2.3 Å, which ranks 0.32 J/m² behind: valence offset +3.78 eV, conduction offset +1.25 eV, dipole +3.73 eV and work of separation 2.54 J/m², with a bare ionisation energy of 6.00 eV for Ca₂SnO₄ and B–O nearest across (its joined cell's furthest atom, of Ca, moved 2.35 Å; less sure, for a field in a slab, states deep in a bare slab's gap, a rearranged joined cell and a rearranged bare slab)", "in the same DFT with Ca₂SnO₄ ending in CaO, CaO at 1.3 Å, O at 2.6 Å, which ranks 0.58 J/m² behind: valence offset +4.38 eV, conduction offset +1.85 eV, dipole +4.29 eV and work of separation 2.29 J/m², with a bare ionisation energy of 6.04 eV for Ca₂SnO₄ and B–O nearest across (its joined cell's furthest atom, of O, moved 0.49 Å; less sure, for a field in a slab, charge in r²SCAN's own bands, states deep in a bare slab's gap and a rearranged bare slab)"], "bonding": "shortest distance across 1.37 Å (B–O, the film's atom first); contacts within 1.17 times their covalent radii and 0.7 Å of both atoms' shortest: B–O 5.3 per nm² at 1.37–1.39 Å, P–Sn 5.3 per nm² at 2.58 Å", "structure": {"cell_A": [[-6.536, 0.0, 0.0], [-3.268, -5.748, 0.0], [0.0, 0.0, 56.0]], "symbols": "Ca O O Ca O Sn O Ca O O Ca O Sn O Ca O O Ca O Sn O Ca O O Ca O Sn O Ca O O Ca O Sn O Ca O O Ca O Sn O Ca O O Ca O Sn O Ca O O Ca O Sn O B B B P P P P B B B B P P P P B B B B P P P P B B B B P P P P B B B B P P P P B B B B P P P P B B B B P P P P B B B B P P P P B B B B P P P P B", "substrate_atoms": 56, "positions_from_the_learned_potential_A": [[-6.54, -3.57, 7.46], [-4.9, -5.04, 7.46], [-4.9, -2.16, 8.44], [-6.54, -0.45, 8.59], [-6.54, -4.19, 9.91], [-4.9, -2.89, 10.35], [-6.54, -1.58, 10.82], [-6.54, -5.35, 12.1], [-4.9, -3.66, 12.21], [-4.9, -0.79, 13.31], [-6.54, -2.47, 13.43], [-6.54, -4.44, 14.71], [-1.63, 0.0, 15.18], [-6.54, -1.31, 15.66], [-6.54, -3.28, 16.94], [-4.9, -4.96, 17.05], [-4.9, -2.09, 18.15], [-6.54, -0.4, 18.27], [-6.54, -4.18, 19.55], [-4.9, -2.87, 20.02], [-6.54, -1.58, 20.5], [-6.53, -5.27, 21.8], [-4.9, -3.64, 21.92], [-4.93, -0.68, 23.03], [-6.54, -2.48, 23.23], [-6.54, -4.63, 24.42], [-1.63, -0.02, 24.98], [-6.53, -1.23, 25.13], [-3.27, -3.57, 7.46], [-8.17, -5.04, 7.46], [-1.63, -2.16, 8.44], [-3.27, -0.45, 8.59], [-3.27, -4.19, 9.91], [-8.17, -2.89, 10.35], [-3.27, -1.58, 10.82], [-3.27, -5.35, 12.1], [-8.17, -3.66, 12.21], [-1.63, -0.79, 13.31], [-3.27, -2.47, 13.43], [-3.27, -4.44, 14.71], [-4.9, 0.0, 15.18], [-3.27, -1.31, 15.66], [-3.27, -3.28, 16.94], [-8.17, -4.96, 17.05], [-1.63, -2.09, 18.15], [-3.27, -0.4, 18.27], [-3.27, -4.18, 19.55], [-8.17, -2.87, 20.02], [-3.27, -1.56, 20.54], [-3.27, -5.38, 21.7], [-8.18, -3.64, 21.92], [-1.61, -0.68, 23.04], [-3.27, -2.35, 22.85], [-3.32, -4.09, 24.81], [-4.87, -0.08, 24.99], [-3.29, -1.74, 25.07], [-1.59, -0.02, 48.53], [-4.97, -0.02, 48.54], [-3.28, -3.0, 48.54], [-8.14, -3.87, 48.37], [-4.96, -3.87, 48.37], [-6.55, -1.05, 48.37], [-3.28, -1.02, 48.32], [-4.91, -3.89, 46.33], [-8.17, -3.89, 46.33], [-3.28, -1.02, 46.28], [-6.54, -1.03, 46.33], [-1.64, -1.99, 45.69], [-4.91, -1.99, 45.69], [-3.27, -4.86, 45.69], [-6.54, -4.85, 45.69], [-4.91, -1.99, 43.72], [-1.64, -1.99, 43.72], [-6.54, -4.86, 43.72], [-3.27, -4.86, 43.72], [-1.64, -0.08, 43.09], [-4.91, -0.08, 43.09], [-3.27, -2.95, 43.09], [-6.54, -2.95, 43.09], [-4.91, -0.07, 41.13], [-1.64, -0.07, 41.13], [-6.54, -2.95, 41.13], [-3.27, -2.95, 41.13], [-4.91, -3.91, 40.49], [-8.18, -3.91, 40.49], [-3.27, -1.04, 40.49], [-6.54, -1.04, 40.49], [-8.18, -3.91, 38.53], [-4.91, -3.91, 38.53], [-6.54, -1.03, 38.53], [-3.27, -1.03, 38.53], [-4.91, -1.99, 37.89], [-1.64, -1.99, 37.89], [-6.54, -4.87, 37.89], [-3.27, -4.87, 37.89], [-1.64, -1.99, 35.93], [-4.91, -1.99, 35.93], [-3.27, -4.86, 35.93], [-6.54, -4.86, 35.93], [-4.91, -0.08, 35.29], [-1.64, -0.08, 35.29], [-6.54, -2.95, 35.29], [-3.27, -2.95, 35.29], [-1.64, -0.07, 33.33], [-4.91, -0.07, 33.33], [-3.27, -2.95, 33.33], [-6.54, -2.95, 33.33], [-8.18, -3.91, 32.7], [-4.91, -3.91, 32.7], [-6.54, -1.04, 32.7], [-3.27, -1.04, 32.7], [-4.91, -3.91, 30.73], [-8.17, -3.91, 30.73], [-3.27, -1.04, 30.74], [-6.54, -1.04, 30.74], [-1.64, -2.0, 30.09], [-4.9, -1.99, 30.1], [-3.27, -4.89, 30.11], [-6.54, -4.87, 30.11], [-4.93, -2.01, 28.11], [-1.61, -2.01, 28.11], [-6.54, -4.84, 28.15], [-3.27, -4.89, 28.13], [-1.67, -0.07, 27.54], [-4.88, -0.07, 27.54], [-3.27, -3.0, 27.56], [-6.54, -2.97, 27.51], [-3.3, -2.98, 25.64]], "relaxed_positions_A": [[-6.54, -3.57, 7.46], [-4.9, -5.04, 7.46], [-4.9, -2.16, 8.44], [-6.54, -0.45, 8.59], [-6.54, -4.19, 9.91], [-4.9, -2.89, 10.35], [-6.54, -1.58, 10.82], [-6.54, -5.35, 12.1], [-4.9, -3.66, 12.21], [-4.9, -0.79, 13.31], [-6.54, -2.47, 13.43], [-6.54, -4.44, 14.71], [-1.63, 0.0, 15.18], [-6.54, -1.31, 15.66], [-6.54, -3.28, 16.94], [-4.9, -4.96, 17.05], [-4.9, -2.09, 18.15], [-6.54, -0.4, 18.27], [-6.54, -4.18, 19.55], [-4.9, -2.87, 20.02], [-6.54, -1.56, 20.46], [-6.54, -5.27, 21.84], [-4.9, -3.64, 21.9], [-4.93, -0.7, 23.02], [-6.54, -2.49, 23.29], [-6.54, -4.64, 24.32], [-1.65, -0.02, 24.98], [-6.54, -1.18, 25.14], [-3.27, -3.57, 7.46], [-8.17, -5.04, 7.46], [-1.63, -2.16, 8.44], [-3.27, -0.45, 8.59], [-3.27, -4.19, 9.91], [-8.17, -2.89, 10.35], [-3.27, -1.58, 10.82], [-3.27, -5.35, 12.1], [-8.17, -3.66, 12.21], [-1.63, -0.79, 13.31], [-3.27, -2.47, 13.43], [-3.27, -4.44, 14.71], [-4.9, 0.0, 15.18], [-3.27, -1.31, 15.66], [-3.27, -3.28, 16.94], [-8.17, -4.96, 17.05], [-1.63, -2.09, 18.15], [-3.27, -0.4, 18.27], [-3.27, -4.18, 19.55], [-8.17, -2.87, 20.02], [-3.27, -1.56, 20.52], [-3.27, -5.4, 21.73], [-8.18, -3.64, 21.9], [-1.6, -0.7, 23.02], [-3.27, -2.35, 22.87], [-3.28, -4.06, 24.76], [-4.88, -0.03, 24.98], [-3.27, -1.7, 25.09], [-1.59, -0.04, 48.55], [-4.97, -0.04, 48.56], [-3.28, -3.03, 48.56], [-8.14, -3.9, 48.39], [-4.96, -3.9, 48.39], [-6.55, -1.07, 48.4], [-3.28, -1.04, 48.34], [-4.91, -3.92, 46.35], [-8.17, -3.92, 46.35], [-3.27, -1.05, 46.3], [-6.54, -1.06, 46.35], [-1.64, -2.02, 45.71], [-4.91, -2.02, 45.71], [-3.27, -4.89, 45.71], [-6.54, -4.88, 45.71], [-4.91, -2.02, 43.74], [-1.64, -2.02, 43.74], [-6.54, -4.89, 43.74], [-3.27, -4.89, 43.74], [-1.64, -0.1, 43.11], [-4.91, -0.1, 43.11], [-3.27, -2.98, 43.11], [-6.54, -2.98, 43.11], [-4.91, -0.1, 41.15], [-1.64, -0.1, 41.15], [-6.54, -2.97, 41.15], [-3.27, -2.97, 41.15], [-4.91, -3.94, 40.51], [-8.17, -3.94, 40.51], [-3.27, -1.06, 40.51], [-6.54, -1.06, 40.51], [-8.17, -3.93, 38.55], [-4.91, -3.93, 38.55], [-6.54, -1.06, 38.55], [-3.27, -1.06, 38.55], [-4.91, -2.02, 37.91], [-1.64, -2.02, 37.91], [-6.54, -4.89, 37.91], [-3.27, -4.89, 37.91], [-1.64, -2.02, 35.95], [-4.91, -2.02, 35.95], [-3.27, -4.89, 35.95], [-6.54, -4.89, 35.95], [-4.91, -0.1, 35.32], [-1.64, -0.1, 35.32], [-6.54, -2.98, 35.32], [-3.27, -2.98, 35.32], [-1.64, -0.1, 33.35], [-4.91, -0.1, 33.35], [-3.27, -2.97, 33.35], [-6.54, -2.97, 33.35], [-8.17, -3.94, 32.72], [-4.91, -3.94, 32.72], [-6.54, -1.06, 32.72], [-3.27, -1.06, 32.72], [-4.91, -3.93, 30.75], [-8.17, -3.93, 30.75], [-3.27, -1.06, 30.76], [-6.54, -1.07, 30.75], [-1.64, -2.02, 30.1], [-4.91, -2.02, 30.1], [-3.27, -4.91, 30.12], [-6.54, -4.9, 30.14], [-4.94, -2.05, 28.12], [-1.6, -2.05, 28.12], [-6.54, -4.86, 28.19], [-3.27, -4.92, 28.14], [-1.67, -0.1, 27.56], [-4.87, -0.1, 27.56], [-3.27, -3.02, 27.56], [-6.54, -3.02, 27.41], [-3.28, -2.96, 25.62]], "largest_force_eV_per_A": 0.063}, "notes_on_the_results": {"warnings": ["The slab of BP carries a field, by which its levels are put 0.13 eV higher at the interface than in its middle. The values are less sure for that.", "Alone, the slab of BP has states deep in its gap, as a face that isn't fully reconstructed does. Its bare levels, the dipole and the work may therefore be far from a real surface's, and so may the line-up where the crystals hardly bond.", "Alone, the slab of BP has rearranged, moving an atom of B by 2.2 Å. Its bare levels are that slab's, and the work is measured against it."]}, "run_times": ["structure search with the learned potential PET-MAD and D3 (128 atoms): 484 s on 16 vCPUs (AMD EPYC).", "r²SCAN+rVV10 potentials and edges of a bulk crystal in our DFT code, 2 runs (2 to 14 atoms): 6 to 17 s each on 16 vCPUs (Intel Xeon).", "HSE06 band edges of a bulk crystal in our DFT code, 2 runs (2 to 14 atoms): 7 to 13 s each on 16 vCPUs (AMD EPYC, Intel Xeon).", "r²SCAN+rVV10 relaxation of a slab in our DFT code, 7 runs (56 to 128 atoms): 64 to 744 s each on 16 vCPUs (AMD EPYC, Intel Xeon).", "r²SCAN+rVV10 single point of a slab in our DFT code, 7 runs (56 to 128 atoms): 19 to 149 s each on 16 vCPUs (AMD EPYC, Intel Xeon)."]}